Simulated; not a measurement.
{"material": "Fm-3m K₂SnCl₆(111) on R-3m RbTmS₂(0001)", "family": "junctions of semiconductors and insulators", "design": {"substrate": "RbTmS2", "film": "K2SnCl6", "fit": 1}, "method": "One abrupt interface between two stoichiometric slabs in vacuum, at 0 K, with the film strained to the substrate. Indices are on the axes of each space group's standard setting. Each crystal was relaxed beforehand in r²SCAN+rVV10 in VASP. The learned potential PET-MAD ranked its faces and endings, and with D3 chose the arrangement, and but for magnetic metals and some other magnets set the film's thinning and inner displacements and each slab's far face, which DFT holds as they are. r²SCAN+rVV10 in our DFT code (PAW, 480 eV, dipole correction) relaxed up to 6 Å on each side of the interface, and the same atoms of each slab alone, for up to three pairs of endings. The values are those of the pair with the highest work of separation less the cost of its two cuts, which is the potential's less what the bare slabs gain in DFT. Band edges are those of the unstrained bulk crystals in HSE06, plus any spin–orbit shift from r²SCAN in VASP, lined up by the atoms' potentials in each slab's middle, and followed to the interface along any field there.", "check_against_measurements": {"summary": "The valence offsets were compared with published measurements on 103 pairs, whatever face was measured, and the conduction offsets on 40, many of them derived from measured gaps. They were 0.91 and 0.93 eV off (root mean square). Half of the valence offsets were within 0.38 eV, but 19 missed by over 1 eV, and the worst by 3.9 eV. Sorted afterwards, those with a face that is said to be made neutral by a partly filled plane, or with a warning of a field, did no better than predicting no change, and those with a gap of over 6 eV were about 1.2 eV off. The work and the dipole are unchecked. About a fifth of the library was added after this comparison: most of its magnets, ordered alloys and semimetals, every crystal of over 24 atoms, and those with Pr, Nd or a noble gas.", "properties": {"valence offset": {"bar": "missed, with a mean error in a change of 0.92 eV, against a bar of 0.35 and 1.76 for predicting no change", "least_change_taken_as_resolved": "0.95 eV"}, "conduction offset": {"bar": "missed, with a mean error in a change of 0.70 eV, against a bar of 0.35 and 1.42 for predicting no change", "least_change_taken_as_resolved": "0.95 eV"}}}, "known_limit": "Where our DFT code holds a lanthanide's 4f shell in the core, it uses pslibrary's PAW files with an added f projector. That projector was set by agreement with VASP, so a repeat in VASP isn't wholly independent. Our DFT code often warns that a k-mesh, which is shifted off Γ, lacks the crystal's symmetry. For 107 bulk crystals with that warning, the HSE06 gaps were within 0.1 eV of VASP's. Its effect on the slabs is untested.", "warnings": ["The 4f electrons of Tm are held in the core, as for a trivalent atom, by pslibrary's PAW files with an added f projector that was set by agreement with VASP.", "Nothing tests how far the two crystals would react in time, or whether this interface could be grown. Other faces, endings or oxygen contents can give very different values."], "caution": "Some of these results are doubtful; see the notes after them.", "substrate": {"formula": "RbTmS2", "space_group": "R-3m", "lattice_lengths_A": [3.982, 3.982, 22.815], "face": "(0001)", "cells_in_the_ending": 2, "outer_planes_before_relaxing": "Rb, S₂ at 2.3 Å", "on_the_relaxed_bare_face": "each element's outermost atom lies at a depth of 0.0 Å for Rb, 2.0 Å for S and 3.5 Å for Tm", "hse06_gap_eV": 3.18, "r2scan_rvv10_gap_without_spin_orbit_coupling_eV": 2.65, "spin_orbit_coupling_included": true, "bare_ionisation_energy_eV": 1.99, "bare_electron_affinity_eV": -1.2}, "film": {"formula": "K2SnCl6", "space_group": "Fm-3m", "lattice_lengths_A": [9.881, 9.881, 9.881], "face": "(111)", "cells_in_the_ending": 1, "outer_planes_before_relaxing": "KCl₃, Sn at 1.4 Å, KCl₃ at 2.8 Å", "on_the_relaxed_bare_face": "each element's outermost atom lies at a depth of 0.0 Å for Cl, 0.3 Å for K and 1.4 Å for Sn", "note": "The lattice lengths are the unstrained crystal's, and the bare levels the strained film's.", "hse06_gap_eV": 3.7, "r2scan_rvv10_gap_without_spin_orbit_coupling_eV": 2.86, "spin_orbit_coupling_included": true, "bare_ionisation_energy_eV": 7.84, "bare_electron_affinity_eV": 4.14}, "fit": "2 cells of K₂SnCl₆(111) on 6 of RbTmS₂(0001), with [10-1] along [1-100], in 82.4 Å² and 144 atoms; the film is strained by −1.3% and −1.3% in the plane and +0.9% along its normal", "values": {"valence_offset_eV": -3.19, "conduction_offset_eV": -2.67, "work_of_separation_J_per_m2": 0.26, "shortest_distance_across_A": 3.34, "interface_dipole_eV": 2.66, "alignment": "staggered (type II), with the lower conduction edge in K₂SnCl₆ and the higher valence edge in RbTmS₂"}, "standard_errors": {"valence_offset_eV": 0.2, "conduction_offset_eV": 0.2, "interface_dipole_eV": 0.2}, "definitions": {"valence_offset_eV": "The film's valence edge less the substrate's.", "conduction_offset_eV": "The film's conduction edge less the substrate's.", "work_of_separation_J_per_m2": "The energy to part the interface into two relaxed slabs, with the film still strained.", "shortest_distance_across_A": "The shortest distance between an atom of the substrate and one of the film.", "interface_dipole_eV": "How far joining raises the film's levels against the substrate's, from where a common vacuum level puts them.", "standard_errors": "Rough allowances for tied endings, a field in a slab, charge in r²SCAN's bands or a semimetal's gap on the k-mesh. They aren't statistical, and leave out the method's own error."}, "search": ["the learned potential PET-MAD, with D3's dispersion, relaxed 32 placings, and has a work of separation of 0.43 J/m² for this one", "RbTmS₂(0001) is made neutral by a partly filled outer plane, and ends, before relaxing and in 2 cells of its face, in Rb, S₂ at 2.3 Å", "K₂SnCl₆ ends, before relaxing and in one cell of its face, in KCl₃, Sn at 1.4 Å, KCl₃ at 2.8 Å", "the potential has no spin, and was given Y in place of Tm"], "other_endings": [], "bonding": "shortest distance across 3.34 Å (Cl–Rb, the film's atom first); contacts within 1.17 times their covalent radii and 0.7 Å of both atoms' shortest: Cl–Rb 7.3 per nm² at 3.34–3.58 Å, K–Rb 1.2 per nm² at 3.62 Å", "structure": {"cell_A": [[-5.973, -3.448, 0.0], [5.973, -10.345, 0.0], [0.0, 0.0, 60.48]], "symbols": "Rb S S Tm Tm S S Rb Rb S S Tm Tm S S Rb Rb S S Tm Tm S S Rb Rb S S Tm Tm S S Rb Rb S S Tm Tm S S Rb Rb S S Tm Tm S S Rb Rb S S Tm Tm S S Rb Rb S S Tm Tm S S Rb Rb S S Tm Tm S S Rb K Cl Cl Cl Sn Cl Cl Cl K K Cl Cl Cl Sn Cl Cl Cl K K Cl Cl Cl Sn Cl Cl Cl K K Cl Cl Cl Sn Cl Cl Cl K K Cl Cl Cl Sn Cl Cl Cl K K Cl Cl Cl Sn Cl Cl Cl K K Cl Cl Cl Sn Cl Cl Cl K K Cl Cl Cl Sn Cl Cl Cl K", "substrate_atoms": 72, "positions_from_the_learned_potential_A": [[-0.02, -6.91, 7.5], [-1.99, -8.04, 9.58], [-0.01, -4.6, 9.56], [2.0, -5.74, 11.05], [-2.01, -5.76, 11.08], [0.01, -6.89, 12.58], [1.98, -3.45, 12.58], [-0.0, -4.6, 14.9], [-1.99, -8.05, 14.9], [-1.99, -5.75, 17.25], [1.99, -5.75, 17.25], [1.99, -3.45, 18.7], [-0.0, -6.9, 18.7], [-0.0, -4.6, 20.15], [-1.99, -8.05, 20.15], [1.99, -5.75, 22.5], [-1.99, -5.75, 22.5], [-0.01, -6.9, 24.75], [-3.97, -6.88, 24.76], [-2.0, -8.06, 26.32], [0.01, -4.59, 26.28], [1.99, -5.74, 27.73], [-1.99, -5.74, 27.76], [0.06, -6.82, 29.95], [-2.01, -3.46, 7.5], [-3.98, -4.6, 9.58], [3.98, -11.5, 9.56], [0.01, -2.29, 11.05], [1.97, -12.65, 11.08], [-1.98, -3.44, 12.58], [5.96, -10.35, 12.58], [-1.99, -1.15, 14.9], [-3.98, -4.6, 14.9], [-3.98, -2.3, 17.25], [0.0, -2.3, 17.25], [0.0, -0.0, 18.7], [-1.99, -3.45, 18.7], [-1.99, -1.15, 20.15], [-3.98, -4.6, 20.15], [-0.0, -2.3, 22.5], [1.99, -12.64, 22.5], [-2.01, -3.45, 24.76], [0.01, -13.78, 24.77], [-4.01, -4.61, 26.33], [3.99, -11.49, 26.3], [-0.02, -2.31, 27.77], [1.99, -12.63, 27.79], [-2.06, -3.53, 29.91], [1.97, -10.36, 7.5], [-0.0, -11.49, 9.58], [1.99, -8.05, 9.56], [3.99, -9.19, 11.05], [-0.02, -9.21, 11.08], [2.0, -10.34, 12.58], [3.97, -6.9, 12.58], [1.99, -8.05, 14.9], [-0.0, -11.49, 14.9], [0.0, -9.2, 17.25], [3.98, -9.2, 17.25], [-1.99, -10.34, 18.7], [1.99, -10.34, 18.7], [1.99, -8.05, 20.15], [-0.0, -11.49, 20.15], [3.98, -9.2, 22.5], [-0.0, -9.2, 22.5], [1.98, -10.35, 24.76], [-1.98, -10.34, 24.76], [-0.02, -11.5, 26.34], [2.0, -8.04, 26.29], [3.97, -9.19, 27.75], [0.01, -9.17, 27.78], [2.02, -10.3, 29.96], [0.13, -13.48, 52.69], [-2.85, -4.84, 52.96], [3.14, -11.75, 52.98], [0.13, -3.13, 52.98], [-3.85, -6.58, 51.6], [1.14, -11.74, 50.15], [-4.84, -4.89, 50.14], [4.08, -10.03, 50.14], [-1.86, -3.13, 50.08], [-3.84, -6.58, 47.26], [-0.86, -1.41, 47.22], [-0.86, -4.84, 47.22], [-3.84, -3.13, 47.22], [-1.85, -3.13, 45.81], [-2.85, -4.85, 44.4], [3.13, -11.76, 44.39], [0.13, -3.13, 44.39], [0.14, -13.47, 44.36], [-1.85, -3.13, 41.5], [1.13, -11.76, 41.47], [-4.84, -4.84, 41.46], [4.13, -10.03, 41.47], [0.14, -13.47, 40.05], [-0.86, -1.4, 38.64], [-0.85, -11.76, 38.64], [-3.85, -3.13, 38.64], [-3.85, -6.58, 38.6], [0.12, -13.45, 36.01], [-3.13, -4.78, 35.62], [3.27, -11.59, 35.76], [0.22, -3.46, 35.57], [-3.82, -6.57, 34.08], [1.28, -11.97, 32.87], [0.88, -1.59, 32.68], [4.06, -9.91, 32.75], [-1.87, -3.01, 33.46], [0.13, -6.58, 52.69], [3.13, -8.29, 52.96], [-2.84, -8.3, 52.98], [0.13, -10.03, 52.98], [2.12, -10.03, 51.6], [1.14, -4.84, 50.15], [1.14, -8.33, 50.14], [-1.89, -6.58, 50.14], [-1.86, -10.03, 50.08], [2.13, -10.03, 47.26], [-0.86, -8.31, 47.22], [-0.86, -11.74, 47.22], [2.14, -6.58, 47.22], [-1.85, -10.03, 45.81], [3.13, -8.29, 44.4], [-2.84, -8.31, 44.39], [0.13, -10.03, 44.39], [0.14, -6.58, 44.36], [-1.85, -10.03, 41.5], [1.13, -4.86, 41.47], [1.13, -8.29, 41.46], [-1.84, -6.58, 41.47], [0.14, -6.58, 40.05], [-0.86, -8.29, 38.64], [-0.85, -4.87, 38.64], [2.12, -6.58, 38.64], [2.13, -10.03, 38.6], [0.16, -6.61, 35.98], [2.93, -8.2, 35.6], [-2.58, -8.14, 35.49], [0.14, -10.22, 35.68], [2.1, -10.07, 34.24], [1.52, -5.0, 32.62], [0.87, -8.5, 32.74], [-1.8, -6.09, 32.71], [-1.82, -10.16, 33.17]], "relaxed_positions_A": [[-0.02, -6.91, 7.5], [-1.99, -8.04, 9.58], [-0.01, -4.6, 9.56], [2.0, -5.74, 11.05], [-2.01, -5.76, 11.08], [0.01, -6.89, 12.58], [1.98, -3.45, 12.58], [0.0, -4.6, 14.9], [-1.99, -8.05, 14.9], [-1.99, -5.75, 17.25], [1.99, -5.75, 17.25], [1.99, -3.45, 18.7], [0.0, -6.9, 18.7], [0.0, -4.6, 20.15], [-1.99, -8.05, 20.15], [1.99, -5.75, 22.5], [-1.99, -5.75, 22.5], [-0.01, -6.9, 24.84], [-3.98, -6.89, 24.84], [-2.0, -8.05, 26.33], [0.01, -4.59, 26.3], [1.99, -5.74, 27.73], [-1.99, -5.74, 27.73], [0.03, -6.82, 29.92], [-2.01, -3.46, 7.5], [-3.98, -4.6, 9.58], [3.98, -11.5, 9.56], [0.01, -2.29, 11.05], [1.97, -12.65, 11.08], [-1.98, -3.44, 12.58], [5.96, -10.35, 12.58], [-1.99, -1.15, 14.9], [-3.98, -4.6, 14.9], [-3.98, -2.3, 17.25], [0.0, -2.3, 17.25], [0.0, 0.0, 18.7], [-1.99, -3.45, 18.7], [-1.99, -1.15, 20.15], [-3.98, -4.6, 20.15], [0.0, -2.3, 22.5], [1.99, -12.64, 22.5], [-2.01, -3.45, 24.84], [0.0, -13.78, 24.85], [-4.01, -4.61, 26.33], [3.99, -11.48, 26.31], [-0.02, -2.31, 27.75], [1.99, -12.64, 27.75], [-2.06, -3.51, 29.87], [1.97, -10.36, 7.5], [-0.0, -11.49, 9.58], [1.99, -8.05, 9.56], [3.99, -9.19, 11.05], [-0.02, -9.21, 11.08], [2.0, -10.34, 12.58], [3.97, -6.9, 12.58], [1.99, -8.05, 14.9], [0.0, -11.49, 14.9], [0.0, -9.2, 17.25], [3.98, -9.2, 17.25], [-1.99, -10.34, 18.7], [1.99, -10.34, 18.7], [1.99, -8.05, 20.15], [0.0, -11.49, 20.15], [3.98, -9.2, 22.5], [0.0, -9.2, 22.5], [1.98, -10.35, 24.84], [-1.98, -10.34, 24.84], [-0.02, -11.49, 26.34], [2.0, -8.04, 26.31], [3.98, -9.19, 27.74], [0.0, -9.18, 27.76], [2.01, -10.32, 29.94], [0.13, -13.49, 52.62], [-2.84, -4.85, 52.9], [3.14, -11.76, 52.91], [0.14, -3.14, 52.91], [-3.84, -6.59, 51.54], [1.15, -11.75, 50.08], [-4.83, -4.9, 50.07], [4.09, -10.04, 50.07], [-1.85, -3.15, 50.01], [-3.84, -6.59, 47.19], [-0.86, -1.43, 47.15], [-0.85, -4.85, 47.15], [-3.83, -3.14, 47.15], [-1.85, -3.14, 45.74], [-2.84, -4.86, 44.33], [3.13, -11.78, 44.32], [0.13, -3.14, 44.32], [0.14, -13.49, 44.29], [-1.85, -3.14, 41.43], [1.13, -11.77, 41.4], [-4.84, -4.85, 41.39], [4.13, -10.04, 41.4], [0.14, -13.49, 39.98], [-0.85, -1.41, 38.57], [-0.85, -11.78, 38.57], [-3.85, -3.14, 38.57], [-3.84, -6.59, 38.53], [0.12, -13.45, 35.81], [-3.11, -4.8, 35.64], [3.27, -11.61, 35.77], [0.24, -3.47, 35.59], [-3.81, -6.58, 34.07], [1.27, -11.99, 32.86], [0.87, -1.58, 32.73], [4.09, -9.95, 32.71], [-1.87, -3.01, 33.44], [0.13, -6.59, 52.62], [3.13, -8.3, 52.9], [-2.83, -8.32, 52.91], [0.14, -10.04, 52.91], [2.13, -10.04, 51.54], [1.15, -4.85, 50.08], [1.14, -8.35, 50.07], [-1.88, -6.59, 50.07], [-1.85, -10.04, 50.01], [2.13, -10.04, 47.19], [-0.86, -8.32, 47.15], [-0.85, -11.75, 47.15], [2.14, -6.59, 47.15], [-1.85, -10.04, 45.74], [3.13, -8.31, 44.33], [-2.84, -8.33, 44.32], [0.13, -10.04, 44.32], [0.14, -6.59, 44.29], [-1.85, -10.04, 41.43], [1.13, -4.87, 41.4], [1.14, -8.3, 41.39], [-1.84, -6.59, 41.4], [0.14, -6.59, 39.98], [-0.85, -8.31, 38.57], [-0.85, -4.88, 38.57], [2.12, -6.59, 38.57], [2.13, -10.04, 38.53], [0.18, -6.63, 35.78], [2.96, -8.19, 35.58], [-2.57, -8.16, 35.47], [0.13, -10.19, 35.67], [2.11, -10.06, 34.21], [1.52, -5.0, 32.62], [0.87, -8.47, 32.7], [-1.79, -6.08, 32.72], [-1.81, -10.18, 33.05]], "largest_force_eV_per_A": 0.026}, "notes_on_the_results": {"warnings": ["Alone, the slab of RbTmS₂ has states deep in its gap, as a face that isn't fully reconstructed does. Its bare levels, the dipole and the work may therefore be far from a real surface's, and so may the line-up where the crystals hardly bond.", "In r²SCAN's narrower gaps the two crystals' bands overlap, so charge that passes between them may make the offsets too small."]}, "run_times": ["structure search with the learned potential PET-MAD and D3 (144 atoms): 233 s on 16 vCPUs (Intel Xeon).", "r²SCAN+rVV10 potentials and edges of a bulk crystal in our DFT code, 2 runs (4 to 9 atoms): 5 to 6 s each on 16 vCPUs (AMD EPYC).", "HSE06 band edges of a bulk crystal in our DFT code (4 atoms): 45 s on 16 vCPUs (AMD EPYC).", "HSE06 band edges of a bulk crystal in our DFT code (9 atoms): 8 s on 16 vCPUs (AMD EPYC).", "r²SCAN+rVV10 relaxation of a slab in our DFT code, 3 runs (72 to 144 atoms): 49 to 330 s each on 16 vCPUs (AMD EPYC).", "r²SCAN+rVV10 single point of a slab in our DFT code, 3 runs (72 to 144 atoms): 27 to 274 s each on 16 vCPUs (AMD EPYC)."]}